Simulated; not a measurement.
{"material": "amorphous Ge₁₅Se₆₃.₈S₂₁.₂", "family": "chalcogenide glasses", "design": {"Ge": 15, "As": 0, "Sb": 0, "Si": 0, "Ga": 0, "chalcogens": {"Se": 75, "S": 25}}, "nominal_atomic_percent": {"Ge": 15, "Se": 63.75, "S": 21.25}, "method": "One small cell of this glass, which a learned potential quenched from the melt. r²SCAN-D3 in the DFT code relaxed the atoms without spin, in a cell whose volume the potential had set, and HSE06 was run on the result. A gap lies between a cell's highest filled and lowest empty levels at Γ. The gap without tail states leaves about four orbitals per hundred atoms out of each band. The formation energy is from the elements' crystals, with no correction. The quench is many orders of magnitude faster than any real melt's, and the glass has no hydrogen or pores, so a deposited film may be denser or lighter. This composition may crystallise or unmix when it is really melted. In tests r²SCAN-D3 lowered the potential's resting cells by 20 to 75 meV/atom, so the potential's structures are approximate.", "check_against_measurements": "None of these values has been checked against measurements.", "atoms_in_the_cell": {"Ge": 12, "S": 17, "Se": 51}, "shows_crystalline_order": false, "formation_energy_ev_per_atom": -0.04, "r2scan_gap_ev": 1.287, "r2scan_gap_without_tail_states_ev": 1.751, "hse06_gap_ev": 1.941, "hse06_gap_without_tail_states_ev": 2.405, "relaxation": {"converged": true, "steps": 29, "energy_change_ev": -4.883, "largest_force_left_ev_per_angstrom": 0.039}, "structure_from_the_learned_potential": {"cubic_cell_side_angstrom": 13.595, "positions_angstrom": {"Ge": [[5.074, 2.512, 5.435], [12.055, 2.392, 10.052], [3.478, 7.889, 6.404], [1.593, 8.305, 0.315], [7.419, 3.295, 7.238], [9.58, 0.973, 8.408], [1.45, 6.02, 8.169], [9.572, 12.151, 5.741], [13.585, 0.062, 3.234], [2.365, 11.934, 3.717], [6.625, 2.574, 0.717], [7.386, 5.815, 1.641]], "S": [[10.847, 0.529, 10.183], [7.828, 11.298, 4.619], [13.294, 3.107, 1.701], [7.94, 2.296, 9.149], [2.573, 5.123, 13.36], [13.087, 11.066, 13.415], [10.818, 2.153, 6.936], [8.702, 12.64, 7.738], [12.2, 10.778, 11.618], [0.635, 5.231, 10.097], [8.032, 8.802, 2.138], [5.13, 12.723, 9.75], [1.669, 13.036, 1.89], [1.82, 6.27, 1.288], [0.111, 7.747, 7.668], [8.732, 5.101, 6.891], [0.054, 11.797, 8.626]], "Se": [[8.69, 2.554, 1.875], [3.89, 0.955, 10.096], [4.453, 12.688, 4.565], [12.497, 6.504, 2.632], [4.84, 1.628, 1.978], [7.258, 8.847, 10.753], [11.325, 3.84, 8.304], [5.161, 3.97, 7.294], [7.851, 12.431, 2.724], [6.533, 11.391, 13.139], [3.778, 6.354, 4.591], [11.154, 10.438, 6.174], [6.911, 8.106, 7.192], [1.287, 8.855, 6.152], [8.225, 4.386, 3.32], [5.256, 9.459, 6.208], [6.78, 1.205, 12.382], [0.205, 2.383, 3.718], [9.633, 4.073, 11.946], [4.41, 3.499, 3.358], [5.849, 11.599, 1.801], [11.529, 4.384, 2.204], [7.462, 6.382, 5.619], [2.154, 12.036, 7.939], [11.927, 3.565, 12.113], [3.546, 0.781, 5.963], [1.956, 3.47, 10.323], [0.661, 1.666, 9.513], [11.164, 7.275, 4.393], [6.194, 7.597, 2.702], [3.618, 6.89, 8.53], [9.586, 6.082, 10.75], [5.694, 9.293, 12.483], [9.056, 7.334, 0.857], [3.746, 6.518, 12.096], [11.387, 13.062, 2.56], [10.484, 0.413, 4.532], [12.988, 9.074, 0.831], [0.59, 12.457, 5.18], [1.445, 4.22, 6.577], [1.571, 5.502, 4.624], [11.421, 9.579, 4.013], [2.063, 8.149, 11.608], [7.278, 6.51, 10.729], [6.099, 4.767, 13.595], [2.492, 9.595, 3.375], [5.264, 2.536, 11.179], [3.301, 9.723, 1.124], [0.403, 10.399, 10.329], [7.319, 1.723, 5.442], [3.493, 11.224, 9.723]]}}, "structure_relaxed_by_dft": {"cubic_cell_side_angstrom": 13.595, "positions_angstrom": {"Ge": [[4.72, 2.39, 5.446], [11.866, 2.071, 9.893], [3.345, 7.878, 6.487], [1.361, 8.542, 0.344], [7.117, 3.299, 7.084], [9.386, 0.865, 7.962], [1.248, 5.833, 8.176], [9.421, 11.812, 5.398], [13.335, 0.045, 3.244], [2.198, 12.034, 3.807], [6.749, 2.762, 1.021], [8.028, 6.013, 1.622]], "S": [[10.687, 0.188, 9.646], [7.978, 10.835, 4.027], [0.112, 3.376, 2.024], [7.789, 2.113, 8.866], [2.115, 5.319, 13.578], [13.232, 11.356, 13.471], [10.755, 2.067, 6.644], [8.32, 12.681, 7.147], [11.864, 11.479, 11.985], [0.37, 5.054, 10.084], [9.211, 8.833, 1.426], [4.352, 13.074, 10.095], [1.597, 13.279, 2.041], [2.011, 6.688, 1.517], [13.474, 7.487, 7.502], [8.485, 5.122, 7.054], [0.023, 11.567, 8.951]], "Se": [[8.971, 2.702, 1.893], [3.582, 0.829, 11.745], [4.194, 12.485, 4.988], [12.684, 6.595, 2.985], [4.967, 1.527, 2.023], [9.047, 9.517, 11.136], [11.212, 3.607, 8.177], [4.847, 3.865, 7.317], [7.662, 12.534, 2.543], [6.368, 11.289, 12.566], [3.921, 6.296, 4.794], [10.806, 10.144, 6.349], [6.667, 8.092, 7.605], [1.091, 8.619, 5.994], [8.883, 4.579, 3.318], [5.157, 9.457, 6.494], [7.134, 1.708, 12.514], [13.136, 2.33, 3.912], [9.772, 4.625, 11.552], [3.769, 3.063, 3.327], [5.944, 11.602, 1.284], [12.157, 4.842, 1.49], [7.544, 6.669, 5.829], [2.019, 10.708, 8.708], [11.499, 3.144, 12.02], [3.598, 0.578, 6.485], [1.624, 3.309, 10.577], [0.523, 1.365, 9.692], [10.74, 6.978, 4.369], [7.269, 8.125, 2.324], [3.339, 6.847, 8.612], [11.015, 6.444, 10.524], [6.856, 9.082, 12.045], [9.597, 7.002, 0.122], [3.294, 6.434, 12.108], [11.299, 12.853, 2.282], [10.236, 0.117, 4.206], [12.851, 9.424, 1.0], [0.26, 12.321, 5.146], [1.478, 3.983, 6.689], [1.805, 5.288, 4.75], [11.553, 9.246, 4.332], [1.615, 8.051, 11.627], [9.379, 7.808, 9.598], [6.12, 5.01, 0.68], [2.994, 9.864, 3.147], [5.153, 2.488, 11.502], [3.063, 10.112, 0.822], [12.426, 10.216, 10.253], [7.032, 2.007, 5.088], [3.42, 11.153, 10.563]]}}, "run_times": ["a learned potential's quench at 0.5 K/ps in LAMMPS, 4 melts to a run, 4 runs (400 atoms): 5,446 to 5,536 s each on 4 vCPUs (AMD EPYC).", "a learned potential's quench of 6 small cells in LAMMPS (80 atoms): 241 s on 4 vCPUs (AMD EPYC).", "r²SCAN-D3 relaxation, 6 runs (80 atoms): 220 to 1,213 s each on 16 vCPUs (AMD EPYC, Intel Xeon).", "r²SCAN-D3 single point, 6 runs (80 atoms): 9 to 20 s each on 16 vCPUs (AMD EPYC, Intel Xeon).", "HSE06 single point, 6 runs (80 atoms): 24 to 80 s each on 16 vCPUs (AMD EPYC, Intel Xeon)."]}